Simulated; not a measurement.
{"series": "Reactions of MgCp2 in the gas: exchange at Mg–Cp", "what_changes": "the other molecule", "about": "These values are gathered from the members' own records, and the series may have further members that aren't given here. A pair of members is compared in the methods that have both. The methods disagree on it if two put it in opposite orders, each by more than any stated margin, and it's otherwise too close to tell if one is within that margin. Signs are counted likewise. A percentage is null where the mean size is within the margin. Agreement between methods doesn't show that they're right.", "quantities": [{"quantity": "the reaction's enthalpy at 298 K, in kJ/mol", "methods_and_checks": ["Single points in def2-TZVPD in PySCF, on ωB97X-D3(BJ) structures (or in a few cases ωB97X-V's) that the learned potential OrbMol-v2 proposed, with harmonic thermal terms. Each is one reaction of free molecules in the gas, which was listed by rule, and the pair may react faster in another way. Against measurements on small molecules, ωB97M-V missed three of our five marks. Its reaction enthalpies are off by 7 kJ/mol on average (8%) in 27 cases with no transition metal, which passed, and by 20 (24%) in 14 with one, which missed. Its 16 rates of abstraction are off threefold on average, which passed. Its 12 other rates are off twentyfold, and their changes between like cases by 106%, which missed. The worst are its only two of transition metals: Ti(NMe2)4 with NH3 is ten million times too slow, for no known reason, and Fe(CO)4 with H2, which changes spin, 20,000 times too fast. Its 20 activation energies are off by 7 kJ/mol (42%), which missed. In that order CCSD(T), which lacks that Ti case, is off by 6%, 16%, elevenfold, eightfold and 21%. Four more cases have no calculated rate. Nearly all the rates are of silanes and germanes, and none is of Mo, W, Ru, Rh or Ir, nor of an exchange between centres, a silylation, an addition to an oxo or a transfer of O."], "members": [{"member": "MgCp2 + Al(CH3)3 → Mg(CH3)Cp + Al(CH3)2Cp (Cp is cyclopentadienyl, C5H5)", "note": "Its own record has doubts.", "ωB97M-V": 74.8, "PW6B95-D3(BJ)": 72.0, "PBE0-D3(BJ)": 76.2, "r²SCAN-D4": 82.4}, {"member": "MgCp2 + AlCl3 → MgCpCl + AlCpCl2 (Cp is cyclopentadienyl, C5H5)", "note": "Its own record has doubts.", "ωB97M-V": 5.0, "PW6B95-D3(BJ)": 0.1, "PBE0-D3(BJ)": 2.1, "r²SCAN-D4": 10.1}, {"member": "MgCp2 + AlH3 → MgHCp + AlH2Cp (Cp is cyclopentadienyl, C5H5)", "ωB97M-V": 51.1, "PW6B95-D3(BJ)": 48.0, "PBE0-D3(BJ)": 50.7, "r²SCAN-D4": 55.9}, {"member": "MgCp2 + CH3OH → Mg(CH3O)Cp + CpH (Cp is cyclopentadienyl, C5H5)", "ωB97M-V": 37.8, "PW6B95-D3(BJ)": 43.3, "PBE0-D3(BJ)": 44.7, "r²SCAN-D4": 42.2}, {"member": "MgCp2 + HCOOH → Mg(HCOO)Cp + CpH (Cp is cyclopentadienyl, C5H5)", "note": "Its own record has doubts.", "ωB97M-V": -64.3, "PW6B95-D3(BJ)": -59.1, "PBE0-D3(BJ)": -57.5, "r²SCAN-D4": -60.9}, {"member": "MgCp2 + HCl → MgCpCl + CpH (Cp is cyclopentadienyl, C5H5)", "note": "Its own record has doubts.", "ωB97M-V": -46.0, "PW6B95-D3(BJ)": -40.7, "PBE0-D3(BJ)": -42.7, "r²SCAN-D4": -41.0}, {"member": "MgCp2 + HI → MgCpI + CpH (Cp is cyclopentadienyl, C5H5)", "ωB97M-V": -50.4, "PW6B95-D3(BJ)": -45.7, "PBE0-D3(BJ)": -51.1, "r²SCAN-D4": -44.6}, {"member": "MgCp2 + N2H4 → Mg(NH2NH)Cp + CpH (Cp is cyclopentadienyl, C5H5)", "ωB97M-V": 80.0, "PW6B95-D3(BJ)": 87.2, "PBE0-D3(BJ)": 87.5, "r²SCAN-D4": 83.5}, {"member": "MgCp2 + SiH4 → Mg(SiH3)Cp + CpH (Cp is cyclopentadienyl, C5H5)", "ωB97M-V": 126.2, "PW6B95-D3(BJ)": 126.4, "PBE0-D3(BJ)": 115.7, "r²SCAN-D4": 131.4}], "agreement": {"margin": 4.0, "all methods": {"on_each_member's_sign": {"agree": 8, "disagree": 0, "too_close_to_tell": 1}, "on_each_pair's_order": {"agree": 34, "disagree": 0, "too_close_to_tell": 2}}, "PW6B95-D3(BJ) against ωB97M-V": {"on_each_member's_sign": {"agree": 8, "disagree": 0, "too_close_to_tell": 1}, "on_each_pair's_order": {"agree": 36, "disagree": 0}, "mean_difference": 1.92, "mean_absolute_difference_as_percent_of_the_mean_size": 7.3, "mean_absolute_difference_in_changes_between_members_as_percent_of_their_mean_size": 6.6}, "PBE0-D3(BJ) against ωB97M-V": {"on_each_member's_sign": {"agree": 8, "disagree": 0, "too_close_to_tell": 1}, "on_each_pair's_order": {"agree": 36, "disagree": 0}, "mean_difference": 1.27, "mean_absolute_difference_as_percent_of_the_mean_size": 7.5, "mean_absolute_difference_in_changes_between_members_as_percent_of_their_mean_size": 8.3}, "r²SCAN-D4 against ωB97M-V": {"on_each_member's_sign": {"agree": 9, "disagree": 0}, "on_each_pair's_order": {"agree": 34, "disagree": 0, "too_close_to_tell": 2}, "mean_difference": 4.98, "mean_absolute_difference_as_percent_of_the_mean_size": 8.4, "mean_absolute_difference_in_changes_between_members_as_percent_of_their_mean_size": 1.8}}}, {"quantity": "the enthalpy of the fastest path's highest saddle over the free reactants at 298 K, in kJ/mol", "methods_and_checks": ["Single points in def2-TZVPD in PySCF, on ωB97X-D3(BJ) structures (or in a few cases ωB97X-V's) that the learned potential OrbMol-v2 proposed, with harmonic thermal terms. Each is one reaction of free molecules in the gas, which was listed by rule, and the pair may react faster in another way. Against measurements on small molecules, ωB97M-V missed three of our five marks. Its reaction enthalpies are off by 7 kJ/mol on average (8%) in 27 cases with no transition metal, which passed, and by 20 (24%) in 14 with one, which missed. Its 16 rates of abstraction are off threefold on average, which passed. Its 12 other rates are off twentyfold, and their changes between like cases by 106%, which missed. The worst are its only two of transition metals: Ti(NMe2)4 with NH3 is ten million times too slow, for no known reason, and Fe(CO)4 with H2, which changes spin, 20,000 times too fast. Its 20 activation energies are off by 7 kJ/mol (42%), which missed. In that order CCSD(T), which lacks that Ti case, is off by 6%, 16%, elevenfold, eightfold and 21%. Four more cases have no calculated rate. Nearly all the rates are of silanes and germanes, and none is of Mo, W, Ru, Rh or Ir, nor of an exchange between centres, a silylation, an addition to an oxo or a transfer of O."], "members": [{"member": "MgCp2 + CH3OH → Mg(CH3O)Cp + CpH (Cp is cyclopentadienyl, C5H5)", "ωB97M-V": 18.1, "PW6B95-D3(BJ)": 21.2, "PBE0-D3(BJ)": 10.9, "r²SCAN-D4": 1.7}, {"member": "MgCp2 + HCOOH → Mg(HCOO)Cp + CpH (Cp is cyclopentadienyl, C5H5)", "note": "Its own record has doubts.", "ωB97M-V": -18.4, "PW6B95-D3(BJ)": -17.9, "PBE0-D3(BJ)": -31.1, "r²SCAN-D4": -41.2}, {"member": "MgCp2 + HCl → MgCpCl + CpH (Cp is cyclopentadienyl, C5H5)", "note": "Its own record has doubts.", "ωB97M-V": 19.2, "PW6B95-D3(BJ)": 17.9, "PBE0-D3(BJ)": 10.9, "r²SCAN-D4": 10.3}, {"member": "MgCp2 + HI → MgCpI + CpH (Cp is cyclopentadienyl, C5H5)", "ωB97M-V": 35.1, "PW6B95-D3(BJ)": 25.5, "PBE0-D3(BJ)": 15.7, "r²SCAN-D4": 16.2}, {"member": "MgCp2 + N2H4 → Mg(NH2NH)Cp + CpH (Cp is cyclopentadienyl, C5H5)", "ωB97M-V": 67.5, "PW6B95-D3(BJ)": 68.5, "PBE0-D3(BJ)": 59.6, "r²SCAN-D4": 49.5}, {"member": "MgCp2 + SiH4 → Mg(SiH3)Cp + CpH (Cp is cyclopentadienyl, C5H5)", "ωB97M-V": 161.8, "PW6B95-D3(BJ)": 148.0, "PBE0-D3(BJ)": 128.5, "r²SCAN-D4": 134.3}], "agreement": {"margin": 4.0, "all methods": {"on_each_member's_sign": {"agree": 5, "disagree": 0, "too_close_to_tell": 1}, "on_each_pair's_order": {"agree": 14, "disagree": 0, "too_close_to_tell": 1}}, "PW6B95-D3(BJ) against ωB97M-V": {"on_each_member's_sign": {"agree": 6, "disagree": 0}, "on_each_pair's_order": {"agree": 14, "disagree": 0, "too_close_to_tell": 1}, "mean_difference": -3.35, "mean_absolute_difference_as_percent_of_the_mean_size": 9.2, "mean_absolute_difference_in_changes_between_members_as_percent_of_their_mean_size": 11.1}, "PBE0-D3(BJ) against ωB97M-V": {"on_each_member's_sign": {"agree": 6, "disagree": 0}, "on_each_pair's_order": {"agree": 14, "disagree": 0, "too_close_to_tell": 1}, "mean_difference": -14.8, "mean_absolute_difference_as_percent_of_the_mean_size": 27.7, "mean_absolute_difference_in_changes_between_members_as_percent_of_their_mean_size": 15.9}, "r²SCAN-D4 against ωB97M-V": {"on_each_member's_sign": {"agree": 5, "disagree": 0, "too_close_to_tell": 1}, "on_each_pair's_order": {"agree": 14, "disagree": 0, "too_close_to_tell": 1}, "mean_difference": -18.8, "mean_absolute_difference_as_percent_of_the_mean_size": 35.1, "mean_absolute_difference_in_changes_between_members_as_percent_of_their_mean_size": 10.6}}}]}